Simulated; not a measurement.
{"material": "R-3c Al₂O₃(01-12) on I-42d CuInS₂(101)", "family": "junctions of semiconductors and insulators", "design": {"substrate": "CuInS2", "film": "Al2O3", "fit": 1}, "method": "One abrupt interface between two stoichiometric slabs in vacuum, at 0 K, with the film strained to the substrate. Indices are on the axes of each space group's standard setting. Each crystal was relaxed beforehand in r²SCAN+rVV10 in VASP. The learned potential PET-MAD ranked its faces and endings, and with D3 chose the arrangement, and but for magnetic metals and some other magnets set the film's thinning and inner displacements and each slab's far face, which DFT holds as they are. r²SCAN+rVV10 in our DFT code (PAW, 480 eV, dipole correction) relaxed up to 6 Å on each side of the interface, and the same atoms of each slab alone, for up to three pairs of endings. The values are those of the pair with the highest work of separation less the cost of its two cuts, which is the potential's less what the bare slabs gain in DFT. Band edges are those of the unstrained bulk crystals in HSE06, plus any spin–orbit shift from r²SCAN in VASP, lined up by the atoms' potentials in each slab's middle, and followed to the interface along any field there.", "check_against_measurements": {"summary": "The valence offsets were compared with published measurements on 103 pairs, whatever face was measured, and the conduction offsets on 40, many of them derived from measured gaps. They were 0.91 and 0.93 eV off (root mean square). Half of the valence offsets were within 0.38 eV, but 19 missed by over 1 eV, and the worst by 3.9 eV. Sorted afterwards, those with a face that is said to be made neutral by a partly filled plane, or with a warning of a field, did no better than predicting no change, and those with a gap of over 6 eV were about 1.2 eV off. The work and the dipole are unchecked. About a fifth of the library was added after this comparison: most of its magnets, ordered alloys and semimetals, every crystal of over 24 atoms, and those with Pr, Nd or a noble gas.", "properties": {"valence offset": {"bar": "missed, with a mean error in a change of 0.92 eV, against a bar of 0.35 and 1.76 for predicting no change", "least_change_taken_as_resolved": "0.95 eV"}, "conduction offset": {"bar": "missed, with a mean error in a change of 0.70 eV, against a bar of 0.35 and 1.42 for predicting no change", "least_change_taken_as_resolved": "0.95 eV"}}}, "known_limit": "Our DFT code often warns that a k-mesh, which is shifted off Γ, lacks the crystal's symmetry. For 107 bulk crystals with that warning, the HSE06 gaps were within 0.1 eV of VASP's. Its effect on the slabs is untested.", "warnings": ["Nothing tests how far the two crystals would react in time, or whether this interface could be grown. Other faces, endings or oxygen contents can give very different values."], "substrate": {"formula": "CuInS2", "space_group": "I-42d", "lattice_lengths_A": [5.497, 5.497, 11.102], "face": "(101)", "cells_in_the_ending": 1, "outer_planes_before_relaxing": "S, In at 0.8 Å, S at 1.4 Å, In at 2.0 Å", "on_the_relaxed_bare_face": "each element's outermost atom lies at a depth of 0.0 Å for S, 1.3 Å for In and 3.1 Å for Cu", "hse06_gap_eV": 1.19, "r2scan_rvv10_gap_without_spin_orbit_coupling_eV": 0.36, "spin_orbit_coupling_included": true, "bare_ionisation_energy_eV": 5.98, "bare_electron_affinity_eV": 4.79}, "film": {"formula": "Al2O3", "space_group": "R-3c", "lattice_lengths_A": [4.749, 4.749, 12.952], "face": "(01-12)", "cells_in_the_ending": 1, "outer_planes_before_relaxing": "O₂, Al₂ at 0.4 Å, O₂ at 1.1 Å, Al₂ at 1.8 Å", "on_the_relaxed_bare_face": "each element's outermost atom lies at a depth of 0.0 Å for O and 0.4 Å for Al", "note": "The lattice lengths are the unstrained crystal's, and the bare levels the strained film's.", "hse06_gap_eV": 8.2, "r2scan_rvv10_gap_without_spin_orbit_coupling_eV": 7.18, "spin_orbit_coupling_included": false, "bare_ionisation_energy_eV": 8.18, "bare_electron_affinity_eV": -0.02}, "fit": "3 cells of Al₂O₃(01-12) on 2 of CuInS₂(101), with [2-201] along [11-1], in 68.1 Å² and 230 atoms; the film is strained by −1.7% and −4.9% in the plane and +3.2% along its normal", "values": {"valence_offset_eV": -3.21, "conduction_offset_eV": 3.8, "work_of_separation_J_per_m2": 0.67, "shortest_distance_across_A": 2.15, "interface_dipole_eV": -1.02, "alignment": "straddling (type I), with the lower conduction edge in CuInS₂ and the higher valence edge in CuInS₂"}, "standard_errors": {}, "definitions": {"valence_offset_eV": "The film's valence edge less the substrate's.", "conduction_offset_eV": "The film's conduction edge less the substrate's.", "work_of_separation_J_per_m2": "The energy to part the interface into two relaxed slabs, with the film still strained.", "shortest_distance_across_A": "The shortest distance between an atom of the substrate and one of the film.", "interface_dipole_eV": "How far joining raises the film's levels against the substrate's, from where a common vacuum level puts them."}, "search": ["the learned potential PET-MAD, with D3's dispersion, relaxed 32 placings of 2 pairs of endings, and has a work of separation of 0.68 J/m² for this one", "CuInS₂ ends, before relaxing and in one cell of its face, in S, In at 0.8 Å, S at 1.4 Å, In at 2.0 Å", "Al₂O₃ ends, before relaxing and in one cell of its face, in O₂, Al₂ at 0.4 Å, O₂ at 1.1 Å, Al₂ at 1.8 Å"], "other_endings": ["in the same DFT with CuInS₂ ending in Cu, S at 0.6 Å, Cu at 1.2 Å, S at 1.7 Å, which ranks 0.15 J/m² behind: valence offset −2.79 eV, conduction offset +4.21 eV, dipole −0.52 eV and work of separation 0.51 J/m², with a bare ionisation energy of 5.90 eV for CuInS₂ and O–Cu nearest across (its joined cell's furthest atom, of Cu, moved 1.19 Å)"], "bonding": "shortest distance across 2.15 Å (O–In, the film's atom first); contacts within 1.17 times their covalent radii and 0.7 Å of both atoms' shortest: O–In 2.9 per nm² at 2.15–2.22 Å, Al–S 4.4 per nm² at 2.29–2.64 Å", "structure": {"cell_A": [[-2.749, 6.194, 0.0], [-8.246, -6.194, 0.0], [0.0, 0.0, 56.0]], "symbols": "Cu S Cu S In S In S Cu S Cu S In S In S Cu S Cu S In S In S Cu S Cu S In S In S Cu S Cu S In S In S Cu S Cu S In S In S Cu S Cu S In S In S Cu S Cu S In S In S Cu S Cu S In S In S Cu S Cu S In S In S O O Al Al O O Al Al O O O O Al Al O O Al Al O O O O Al Al O O Al Al O O O O Al Al O O Al Al O O O O Al Al O O Al Al O O O O Al Al O O Al Al O O O O Al Al O O Al Al O O O O Al Al O O Al Al O O O O Al Al O O Al Al O O O O Al Al O O Al Al O O O O Al Al O O Al Al O O O O Al Al O O Al Al O O O O Al Al O O Al Al O O O O Al Al O O Al Al O O O O Al Al O O Al Al O O", "substrate_atoms": 80, "positions_from_the_learned_potential_A": [[-8.25, -5.53, 7.71], [-4.03, 2.06, 7.07], [-7.94, -2.77, 8.36], [-7.0, -0.63, 8.54], [-2.85, 1.44, 9.12], [-9.52, -2.96, 9.9], [-2.75, 5.15, 10.49], [-4.1, 0.86, 11.23], [-8.23, -3.57, 11.71], [-7.03, -1.71, 12.32], [-2.75, 0.14, 12.94], [-1.37, 1.93, 13.41], [-2.75, 3.85, 14.17], [-9.46, -0.49, 14.78], [-8.25, -4.83, 15.4], [-6.87, -2.91, 16.16], [-8.25, -1.12, 16.63], [-1.53, 0.73, 17.25], [-2.75, 2.58, 17.86], [-9.62, -1.83, 18.34], [-8.25, -6.1, 19.09], [-3.96, 1.95, 19.71], [-8.25, -2.39, 20.33], [-6.87, -0.47, 21.08], [-2.75, 1.32, 21.56], [-1.53, 3.17, 22.17], [-2.75, 5.02, 22.79], [-4.12, 0.61, 23.26], [-8.25, -3.66, 24.02], [-6.71, -1.81, 24.64], [-2.75, 0.05, 25.25], [-1.34, 1.99, 25.99], [-2.77, 3.76, 26.51], [-9.8, -0.56, 27.06], [-8.06, -4.74, 27.63], [-4.24, 2.71, 27.95], [-8.44, -1.19, 29.06], [-1.01, 0.79, 29.45], [-3.01, 2.02, 30.0], [-2.18, 4.27, 30.31], [-5.5, 0.66, 7.71], [-6.78, -4.14, 7.07], [-5.19, 3.42, 8.36], [-1.51, -0.63, 8.54], [-8.35, 1.44, 9.12], [-4.02, -2.96, 9.9], [-5.5, -1.04, 10.49], [-9.6, 0.86, 11.23], [-5.48, 2.63, 11.71], [-4.28, 4.49, 12.32], [-8.25, 0.14, 12.94], [-6.87, 1.93, 13.41], [-5.5, -2.34, 14.17], [-3.96, -0.49, 14.78], [-5.5, 1.36, 15.4], [-4.12, 3.29, 16.16], [-2.75, -1.12, 16.63], [-7.03, 0.73, 17.25], [-5.5, -3.61, 17.86], [-4.12, -1.83, 18.34], [-5.5, 0.1, 19.09], [-6.71, -4.24, 19.71], [-5.5, 3.8, 20.33], [-1.37, -0.47, 21.08], [-8.25, 1.32, 21.56], [-4.28, -3.02, 22.17], [-5.5, -1.17, 22.79], [-9.62, 0.61, 23.26], [-5.5, 2.54, 24.02], [-3.96, 4.39, 24.64], [-8.25, 0.05, 25.25], [-6.9, 1.94, 26.02], [-5.48, -2.42, 26.51], [-4.17, -0.64, 27.16], [-5.78, 0.97, 27.85], [-6.79, -2.95, 28.34], [-2.12, -1.2, 28.59], [-6.94, 0.62, 29.8], [-5.09, -3.18, 30.13], [-3.25, -1.67, 30.71], [-1.65, -0.04, 48.92], [-10.0, -0.29, 48.93], [-1.86, 1.64, 48.5], [-3.14, 4.95, 48.5], [-2.2, 3.46, 47.91], [-4.7, 4.0, 47.92], [-2.38, -0.5, 47.12], [-3.73, 2.65, 47.12], [-8.85, -0.8, 46.71], [-3.25, 5.64, 46.71], [-3.39, 3.23, 45.38], [-2.59, -1.15, 45.38], [-3.48, 4.99, 45.02], [-8.53, -0.2, 45.02], [-1.14, 0.5, 44.26], [-10.07, -1.02, 44.26], [-4.07, 2.75, 43.5], [-2.68, -0.32, 43.5], [-4.15, 4.52, 43.15], [-2.21, 2.69, 43.15], [-2.34, 0.27, 41.78], [-10.69, 0.03, 41.78], [-8.83, -0.03, 41.43], [-3.8, 5.11, 41.44], [-2.83, 3.74, 40.68], [-2.6, -1.91, 40.68], [-9.42, -2.27, 39.92], [-4.37, 2.92, 39.92], [-9.5, -0.5, 39.57], [-1.15, -0.27, 39.57], [-4.03, 3.51, 38.2], [-9.63, -2.92, 38.2], [-1.36, -0.92, 37.85], [-9.16, 0.09, 37.85], [-1.78, 0.79, 37.09], [-2.45, 5.45, 37.12], [-4.71, 3.03, 36.31], [-9.72, -2.1, 36.36], [-2.05, -1.41, 35.95], [-2.85, 2.99, 35.99], [-9.41, -1.54, 34.69], [-0.38, 0.29, 34.68], [-9.48, 0.18, 34.26], [-1.7, -0.84, 34.19], [-3.5, 3.94, 33.32], [-3.25, -1.67, 33.51], [-10.03, -1.9, 32.56], [-5.07, 3.12, 32.61], [-10.15, -0.15, 32.54], [-1.81, 0.04, 32.48], [-8.06, -2.1, 48.92], [-5.42, -2.35, 48.93], [-8.27, -0.42, 48.5], [-6.81, -3.31, 48.5], [-8.61, 1.39, 47.91], [-8.37, -4.26, 47.92], [-8.79, -2.57, 47.12], [-10.15, 0.58, 47.12], [-4.27, -2.86, 46.71], [-6.91, -2.62, 46.71], [-7.06, -5.03, 45.38], [-9.0, -3.21, 45.38], [-7.14, -3.27, 45.02], [-3.94, -2.26, 45.02], [-7.56, -1.56, 44.26], [-5.49, -3.09, 44.26], [-7.73, -5.51, 43.5], [-9.1, -2.38, 43.5], [-7.81, -3.74, 43.15], [-8.62, 0.62, 43.15], [-8.75, -1.79, 41.78], [-6.11, -2.03, 41.78], [-4.25, -2.1, 41.43], [-7.47, -3.15, 41.44], [-6.5, -4.51, 40.68], [-9.01, -3.98, 40.68], [-7.59, 1.86, 39.92], [-8.04, -5.34, 39.92], [-4.92, -2.57, 39.57], [-7.56, -2.33, 39.57], [-7.69, -4.75, 38.2], [-7.8, 1.21, 38.2], [-7.77, -2.99, 37.85], [-4.58, -1.98, 37.85], [-8.18, -1.28, 37.11], [-6.11, -2.8, 37.09], [-8.36, -5.22, 36.34], [-7.9, 2.01, 36.34], [-8.45, -3.46, 35.98], [-9.25, 0.89, 35.99], [-4.82, -3.54, 34.67], [-6.7, -1.76, 34.59], [-4.81, -1.76, 34.36], [-8.16, -2.83, 34.22], [-7.17, -4.22, 33.55], [-1.44, 2.49, 33.38], [-5.46, -4.01, 32.99], [-8.68, -5.17, 32.9], [-5.76, -2.48, 32.11], [-8.25, -2.01, 32.46], [-6.23, 2.03, 48.92], [-3.58, 1.78, 48.93], [-3.69, -2.49, 48.5], [-4.97, 0.82, 48.5], [-4.03, -0.67, 47.91], [-6.54, -0.13, 47.92], [-6.96, 1.56, 47.12], [-5.56, -1.48, 47.12], [-2.44, 1.27, 46.71], [-5.08, 1.51, 46.71], [-5.22, -0.9, 45.38], [-7.17, 0.92, 45.38], [-5.31, 0.86, 45.02], [-2.11, 1.87, 45.02], [-5.72, 2.57, 44.26], [-3.65, 1.04, 44.26], [-5.9, -1.38, 43.5], [-7.26, 1.75, 43.5], [-5.98, 0.39, 43.15], [-4.04, -1.44, 43.15], [-6.92, 2.33, 41.78], [-4.28, 2.1, 41.78], [-2.42, 2.03, 41.43], [-5.63, 0.98, 41.44], [-4.66, -0.39, 40.68], [-7.18, 0.15, 40.68], [-3.01, -0.2, 39.92], [-6.21, -1.21, 39.92], [-3.09, 1.56, 39.57], [-5.73, 1.8, 39.57], [-5.86, -0.62, 38.2], [-3.22, -0.86, 38.2], [-5.94, 1.14, 37.85], [-2.74, 2.15, 37.85], [-6.36, 2.85, 37.09], [-4.29, 1.33, 37.09], [-6.54, -1.09, 36.34], [-3.3, -0.01, 36.32], [-6.6, 0.67, 35.95], [-4.67, -1.12, 36.01], [-3.03, 0.58, 34.58], [-4.87, 2.34, 34.56], [-3.01, 2.36, 34.3], [-6.23, 1.22, 34.2], [-5.29, -0.2, 33.32], [-7.8, 0.41, 33.51], [-3.58, 0.07, 32.65], [-6.84, -1.07, 32.77], [-3.91, 1.73, 31.92], [-6.48, 2.08, 32.5]], "relaxed_positions_A": [[-8.25, -5.53, 7.71], [-4.03, 2.06, 7.07], [-7.94, -2.77, 8.36], [-7.0, -0.63, 8.54], [-2.85, 1.44, 9.12], [-9.52, -2.96, 9.9], [-2.75, 5.15, 10.49], [-4.1, 0.86, 11.23], [-8.23, -3.57, 11.71], [-7.03, -1.71, 12.32], [-2.75, 0.14, 12.94], [-1.37, 1.93, 13.41], [-2.75, 3.85, 14.17], [-9.46, -0.49, 14.78], [-8.25, -4.83, 15.4], [-6.87, -2.91, 16.16], [-8.25, -1.12, 16.63], [-1.53, 0.73, 17.25], [-2.75, 2.58, 17.86], [-9.62, -1.83, 18.34], [-8.25, -6.1, 19.09], [-3.96, 1.95, 19.71], [-8.25, -2.39, 20.33], [-6.87, -0.47, 21.08], [-2.75, 1.32, 21.56], [-1.53, 3.17, 22.17], [-2.75, 5.02, 22.79], [-4.12, 0.61, 23.26], [-8.25, -3.66, 24.02], [-6.71, -1.81, 24.64], [-2.75, 0.05, 25.25], [-1.33, 1.99, 26.0], [-2.77, 3.75, 26.5], [-9.8, -0.57, 27.07], [-8.08, -4.75, 27.64], [-4.23, 2.71, 27.96], [-8.42, -1.22, 29.05], [-0.99, 0.81, 29.48], [-3.02, 2.0, 30.02], [-2.18, 4.25, 30.32], [-5.5, 0.66, 7.71], [-6.78, -4.14, 7.07], [-5.19, 3.42, 8.36], [-1.51, -0.63, 8.54], [-8.35, 1.44, 9.12], [-4.02, -2.96, 9.9], [-5.5, -1.04, 10.49], [-9.6, 0.86, 11.23], [-5.48, 2.63, 11.71], [-4.28, 4.49, 12.32], [-8.25, 0.14, 12.94], [-6.87, 1.93, 13.41], [-5.5, -2.34, 14.17], [-3.96, -0.49, 14.78], [-5.5, 1.36, 15.4], [-4.12, 3.29, 16.16], [-2.75, -1.12, 16.63], [-7.03, 0.73, 17.25], [-5.5, -3.61, 17.86], [-4.12, -1.83, 18.34], [-5.5, 0.1, 19.09], [-6.71, -4.24, 19.71], [-5.5, 3.8, 20.33], [-1.37, -0.47, 21.08], [-8.25, 1.32, 21.56], [-4.28, -3.02, 22.17], [-5.5, -1.17, 22.79], [-9.62, 0.61, 23.26], [-5.5, 2.54, 24.02], [-3.96, 4.39, 24.64], [-8.25, 0.05, 25.25], [-6.89, 1.93, 26.03], [-5.46, -2.42, 26.49], [-4.15, -0.64, 27.18], [-5.75, 0.95, 27.87], [-6.77, -2.98, 28.33], [-2.07, -1.19, 28.6], [-6.93, 0.6, 29.82], [-5.08, -3.2, 30.15], [-3.25, -1.68, 30.7], [-1.65, -0.04, 48.93], [-10.0, -0.29, 48.94], [-1.86, 1.64, 48.51], [-3.14, 4.95, 48.52], [-2.2, 3.45, 47.93], [-4.71, 3.99, 47.93], [-2.38, -0.5, 47.13], [-3.73, 2.65, 47.13], [-8.85, -0.8, 46.72], [-3.25, 5.64, 46.72], [-3.39, 3.23, 45.39], [-2.59, -1.15, 45.4], [-3.48, 4.99, 45.03], [-8.53, -0.2, 45.03], [-1.15, 0.5, 44.27], [-10.07, -1.02, 44.27], [-4.07, 2.75, 43.51], [-2.69, -0.32, 43.51], [-4.15, 4.52, 43.17], [-2.21, 2.69, 43.17], [-2.34, 0.27, 41.79], [-10.69, 0.03, 41.8], [-8.83, -0.03, 41.45], [-3.8, 5.1, 41.45], [-2.84, 3.74, 40.69], [-2.6, -1.91, 40.69], [-9.43, -2.27, 39.93], [-4.38, 2.92, 39.93], [-9.5, -0.5, 39.58], [-1.15, -0.27, 39.58], [-4.03, 3.51, 38.21], [-9.63, -2.92, 38.21], [-1.36, -0.92, 37.86], [-9.16, 0.08, 37.87], [-1.78, 0.79, 37.1], [-2.46, 5.45, 37.12], [-4.71, 3.02, 36.32], [-9.73, -2.1, 36.37], [-2.05, -1.41, 35.96], [-2.85, 2.98, 35.99], [-9.42, -1.54, 34.69], [-0.38, 0.29, 34.68], [-9.49, 0.19, 34.27], [-1.71, -0.84, 34.2], [-3.5, 3.94, 33.34], [-3.25, -1.66, 33.52], [-10.03, -1.9, 32.57], [-5.07, 3.13, 32.62], [-10.15, -0.14, 32.55], [-1.81, 0.04, 32.49], [-8.06, -2.1, 48.93], [-5.42, -2.35, 48.94], [-8.27, -0.42, 48.51], [-6.81, -3.31, 48.52], [-8.61, 1.39, 47.93], [-8.37, -4.26, 47.93], [-8.8, -2.57, 47.13], [-10.15, 0.58, 47.13], [-4.27, -2.87, 46.72], [-6.91, -2.62, 46.72], [-7.06, -5.03, 45.39], [-9.0, -3.21, 45.4], [-7.15, -3.27, 45.03], [-3.95, -2.26, 45.03], [-7.56, -1.56, 44.27], [-5.49, -3.09, 44.27], [-7.74, -5.51, 43.51], [-9.1, -2.39, 43.51], [-7.81, -3.74, 43.17], [-8.62, 0.62, 43.17], [-8.75, -1.8, 41.79], [-6.11, -2.03, 41.8], [-4.25, -2.1, 41.45], [-7.47, -3.15, 41.45], [-6.5, -4.52, 40.69], [-9.01, -3.98, 40.69], [-7.59, 1.86, 39.93], [-8.04, -5.34, 39.93], [-4.92, -2.57, 39.58], [-7.57, -2.33, 39.58], [-7.69, -4.75, 38.21], [-7.8, 1.21, 38.21], [-7.78, -2.99, 37.86], [-4.58, -1.98, 37.87], [-8.18, -1.28, 37.12], [-6.12, -2.8, 37.1], [-8.36, -5.22, 36.35], [-7.9, 2.01, 36.35], [-8.45, -3.46, 35.99], [-9.26, 0.89, 36.0], [-4.82, -3.54, 34.67], [-6.71, -1.76, 34.6], [-4.82, -1.76, 34.36], [-8.16, -2.83, 34.23], [-7.17, -4.22, 33.56], [-1.44, 2.49, 33.39], [-5.47, -4.01, 33.0], [-8.68, -5.16, 32.89], [-5.75, -2.47, 32.13], [-8.25, -2.01, 32.47], [-6.23, 2.02, 48.93], [-3.59, 1.78, 48.94], [-3.69, -2.49, 48.51], [-4.98, 0.82, 48.52], [-4.03, -0.68, 47.93], [-6.54, -0.13, 47.93], [-6.97, 1.56, 47.13], [-5.57, -1.48, 47.13], [-2.44, 1.26, 46.72], [-5.08, 1.51, 46.72], [-5.23, -0.9, 45.39], [-7.17, 0.92, 45.4], [-5.31, 0.86, 45.03], [-2.12, 1.87, 45.03], [-5.73, 2.57, 44.27], [-3.66, 1.04, 44.27], [-5.9, -1.38, 43.51], [-7.27, 1.74, 43.51], [-5.98, 0.39, 43.17], [-4.04, -1.44, 43.17], [-6.92, 2.33, 41.79], [-4.28, 2.1, 41.8], [-2.42, 2.03, 41.45], [-5.64, 0.97, 41.45], [-4.67, -0.39, 40.69], [-7.18, 0.15, 40.69], [-3.01, -0.2, 39.93], [-6.21, -1.21, 39.93], [-3.09, 1.56, 39.58], [-5.73, 1.8, 39.58], [-5.86, -0.62, 38.21], [-3.22, -0.86, 38.21], [-5.94, 1.14, 37.86], [-2.75, 2.15, 37.87], [-6.36, 2.85, 37.1], [-4.29, 1.33, 37.1], [-6.55, -1.09, 36.34], [-3.3, -0.01, 36.33], [-6.6, 0.67, 35.96], [-4.68, -1.12, 36.02], [-3.03, 0.58, 34.6], [-4.88, 2.34, 34.57], [-3.02, 2.36, 34.3], [-6.24, 1.23, 34.2], [-5.3, -0.19, 33.34], [-7.81, 0.41, 33.52], [-3.58, 0.07, 32.66], [-6.85, -1.06, 32.78], [-3.91, 1.74, 31.96], [-6.48, 2.09, 32.51]], "largest_force_eV_per_A": 0.051}, "run_times": ["structure search with the learned potential PET-MAD and D3 (230 atoms): 869 s on 16 vCPUs (AMD EPYC).", "r²SCAN+rVV10 potentials and edges of a bulk crystal in our DFT code, 2 runs (8 to 10 atoms): 5 to 8 s each on 16 vCPUs (AMD EPYC).", "HSE06 band edges of a bulk crystal in our DFT code, 2 runs (8 to 10 atoms): 9 to 20 s each on 16 vCPUs (AMD EPYC, Intel Xeon).", "r²SCAN+rVV10 relaxation of a slab in our DFT code, 5 runs (80 to 230 atoms): 86 to 822 s each on 16 vCPUs (AMD EPYC).", "r²SCAN+rVV10 single point of a slab in our DFT code, 5 runs (80 to 230 atoms): 37 to 537 s each on 16 vCPUs (AMD EPYC, Intel Xeon)."]}